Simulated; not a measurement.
{"reaction": "NbH3F2 + AlH3 → NbH4F + AlH2F", "what": "Exchange of ligands in the gas: F on Nb changes places with H on the Al of AlH3.", "about": "One reaction of two uncharged molecules in the gas. The first is a precursor for atomic layer or chemical vapour deposition, a fragment of one or the product of its earlier exchanges, and the other a co-reactant, etchant, by-product or radical that it may meet. Such reactions run where doses overlap, and are only analogues of those on a surface. The reaction was listed by rule, so the same pair may react faster in another way, and its molecules may never have been made. Each is taken as a monomer, though some, such as BH3 and many of Al's, dimerise. Formulas show which atoms are joined, and no multiple bonds.", "method": {"program": "PySCF 2.15.1, in Gaussian basis sets with density fitting. Elements beyond Kr have scalar-relativistic core potentials, and lighter ones no relativity.", "search": "The learned potential OrbMol-v2 searched each molecule's shapes, conformers and spins. It sought the path from random guesses with the bonds half made, and by drawing the free molecules together, and followed each saddle down on both sides. Isomers of one complex are taken to interconvert freely.", "structures": "The lowest few forms of each molecule and the lowest path's saddles were relaxed in ωB97X-D3(BJ), in def2-TZVP with def2-SVP on C and H. So were that path's intermediates, and the reactants' complex and the deepest one where the potential binds them by over 34 kJ/mol, in one whole spin. That functional also gave the harmonic vibrations (by finite differences), the dipoles, the Mayer bond orders and the Hirshfeld charges, whose free atoms are spherical, spin-restricted Hartree–Fock ones.", "energies": "Single points on those structures in def2-TZVPD, with no counterpoise correction. ωB97M-V is the main method, and each molecule has the spin that is lowest in it. Open shells are unrestricted, and so is a singlet saddle, pair's complex or molecule with a partly filled d shell, where ωB97X-D3(BJ) finds that lower. Those states were tested for stability only in that functional, from which the others start. The d⁰ molecules of Cr, Ru and Os were tested too, unless a doubt says otherwise, but are taken as open shells only where all four functionals prefer that by 8 kJ/mol or more, since exact exchange favours it. Other singlet molecules are restricted and untested. r²SCAN has no exact exchange, and usually puts barriers too low. Spin–orbit coupling is left out, but for the levels of free O, OH and halogen atoms, which are from separate first-order PBE0 runs in our DFT code.", "CCSD(T)": "On restricted Hartree–Fock orbitals with a frozen core, in def2-TZVPP, plus MP2's change on going to def2-QZVPP. It isn't extrapolated to a complete basis. Transition metals' outer s and p shells, and the d shells of Ga to Br and In to I, are correlated in these valence bases with no counterpoise correction, which overbinds their saddles and complexes (by up to 26 kJ/mol, or 39%, in a few tests in MP2).", "thermal_terms": "Ideal gases at 1 bar, of rigid rotors with unscaled harmonic vibrations, each in one conformer. The entropy of modes under about 100 cm⁻¹ is damped by Grimme's formula. All the methods share these terms.", "rates": "Transition-state theory from the free reactants over each saddle, with Eckart's tunnelling. That is in series with their meeting, as hard spheres 5 Å across, and with the products' parting, by detailed balance with such a meeting (or for a single product, with its falling apart at kT/h). They're forward rates, in the limit of high pressure, with any complex in a steady state. An error of 10 kJ/mol changes one eightfold at 300 °C. The shared entropies' error can be tenfold too, and isn't in the spread."}, "known_errors": ["Against measurements on small molecules, ωB97M-V missed three of our five marks. Its reaction enthalpies are off by 7 kJ/mol on average (8%) in 27 cases with no transition metal, which passed, and by 20 (24%) in 14 with one, which missed. Its 16 rates of abstraction are off threefold on average, which passed. Its 12 other rates are off twentyfold, and their changes between like cases by 106%, which missed. The worst are its only two of transition metals: Ti(NMe2)4 with NH3 is ten million times too slow, for no known reason, and Fe(CO)4 with H2, which changes spin, 20,000 times too fast. Its 20 activation energies are off by 7 kJ/mol (42%), which missed. In that order CCSD(T), which lacks that Ti case, is off by 6%, 16%, elevenfold, eightfold and 21%. Four more cases have no calculated rate. Nearly all the rates are of silanes and germanes, and none is of Mo, W, Ru, Rh or Ir, nor of an exchange between centres, a silylation, an addition to an oxo or a transfer of O.", "In 47 random cases with a rate, most of them small, a separate search from other random starts gave one over ten times higher in 1 (2%), by 300,000 times, and over ten times lower in 2.", "DFT refines only the potential's lowest saddle for a stage, unless that fails. "], "molecules": {"NbH3F2": {"spin": "singlet", "reacting_bonds": ["Nb–F 1.85 Å, order 0.96"], "charges_e": ["Nb +0.81"], "dipole_D": 0.91, "symmetry_number": 2}, "AlH3": {"spin": "singlet", "reacting_bonds": ["Al–H 1.59 Å, order 0.95"], "charges_e": ["Al +0.49"], "dipole_D": 0.0, "symmetry_number": 6}, "NbH4F": {"spin": "singlet", "reacting_bonds": ["Nb–H 1.70 Å, order 0.95"], "charges_e": ["Nb +0.75"], "dipole_D": 0.87, "symmetry_number": 1}, "AlH2F": {"spin": "singlet", "reacting_bonds": ["Al–F 1.66 Å, order 1.08"], "charges_e": ["Al +0.61"], "dipole_D": 1.37, "symmetry_number": 2}}, "reaction_enthalpy_at_298_K_kJ_mol": {"ωB97M-V": 41.1, "PW6B95-D3(BJ)": 42.3, "PBE0-D3(BJ)": 45.7, "r²SCAN-D4": 49.0, "CCSD(T)": 41.3, "range": "7.9 kJ/mol, 18% of their mean size", "signs": "agree"}, "of_which_zero_point_kJ_mol": -1.4, "reaction_entropy_at_298_K_J_mol_K": 24.2, "ωB97M-V_reaction_free_energy_at_1_bar_kJ_mol": {"100 °C": 32.1, "200 °C": 29.6, "300 °C": 27.1, "400 °C": 24.5}, "paths": [{"whole_spin": "singlet", "tries": 64, "path": "The lowest found. A lower one may exist.", "stages": [{"no_barrier": "On the potential the free reactants can fall together into the products' complex with no barrier. ωB97X-D3(BJ) single points at 19 places on that approach, from +1 to -159 kJ/mol over those molecules in their lowest spins, show none over 4 kJ/mol, though one between two of them wouldn't show, and that functional and basis tend to bind more than ωB97M-V does."}], "lowest_complexes_found": [{"what": "the products' complex", "enthalpy_over_the_free_reactants_at_298_K_kJ_mol": {"ωB97M-V": -136.1, "PW6B95-D3(BJ)": -146.2, "PBE0-D3(BJ)": -151.5, "r²SCAN-D4": -147.8, "range": "15.4 kJ/mol, 11% of their mean size", "signs": "agree"}, "entropy_at_298_K_J_mol_K": -145.9, "parting": ["Nb–F 3.90 Å, order 0.00", "Al–H 3.50 Å, order 0.00"], "forming": ["Nb–H 1.73 Å, order 0.96", "Al–F 1.65 Å, order 1.09"], "other_bonds_between_the_two": ["Nb–Al 2.75 Å, order 0.49", "Nb–H 1.87 Å, order 0.53", "H–Al 1.74 Å, order 0.43"], "charge_on_the_first_reactants_atoms_e": -0.15}, {"what": "the reactants' complex", "enthalpy_over_the_free_reactants_at_298_K_kJ_mol": {"ωB97M-V": -107.5, "PW6B95-D3(BJ)": -119.1, "PBE0-D3(BJ)": -117.7, "r²SCAN-D4": -122.0, "range": "14.5 kJ/mol, 12% of their mean size", "signs": "agree"}, "entropy_at_298_K_J_mol_K": -146.4, "parting": ["Nb–F 1.86 Å, order 0.96", "Al–H 1.70 Å, order 0.45"], "forming": ["Nb–H 1.90 Å, order 0.49", "Al–F 4.08 Å, order 0.00"], "other_bonds_between_the_two": ["Nb–Al 2.80 Å, order 0.52", "H–Al 1.70 Å, order 0.45"], "charge_on_the_first_reactants_atoms_e": 0.08}]}], "rates": {"no_saddle": "The methods enter only by the reaction's free energy, so their agreement says nothing of the rate's error.", "°C": [100, 200, 300, 400], "log10_rate_constant_cm3_per_molecule_and_s": {"ωB97M-V": [-13.9, -12.6, -11.8, -11.2], "PW6B95-D3(BJ)": [-14.1, -12.8, -11.9, -11.3], "PBE0-D3(BJ)": [-14.5, -13.1, -12.2, -11.6], "r²SCAN-D4": [-15.0, -13.5, -12.5, -11.8], "CCSD(T)": [-13.9, -12.7, -11.8, -11.2], "range": [1.1, 0.9, 0.7, 0.6]}, "ωB97M-V_log10_chance_per_collision": [-4.6, -3.3, -2.5, -2.0], "ωB97M-V_limited_at_300_°C_by": "the products' parting, so this is only a ceiling, and the need to line up can make the real rate far lower"}, "doubts": ["Some of these results are doubtful; see the notes after them."], "notes_on_the_results": {"doubts": ["At 100 °C and 1 bar a complex's free energy in ωB97M-V is 81 kJ/mol under both the free reactants' and the products'. So once collisions have cooled it the pair can be held there, and the products may come far more slowly than this rate, which counts only free reactants."]}, "run_times": ["search over shapes, conformers and spins, with the learned potential OrbMol-v2, 4 runs (4 to 6 atoms): 10 to 22 s each on 4 vCPUs (AMD EPYC, Intel Xeon).", "ωB97X-D3(BJ) relaxations and vibrations, and single points in four functionals, in PySCF, 4 runs (4 to 6 atoms): 15 to 86 s each on 4 vCPUs (AMD EPYC).", "search for forms with the ligands in other places, with the learned potential OrbMol-v2, 2 runs (6 atoms): 23 to 24 s each on 4 vCPUs (AMD EPYC).", "ωB97X-D3(BJ) relaxations and vibrations, and single points in four functionals, in PySCF, 2 runs (6 atoms): 70 to 108 s each on 8 vCPUs (AMD EPYC).", "search for a reaction's path, with the learned potential OrbMol-v2 (10 atoms): 185 s on 16 vCPUs (AMD EPYC).", "ωB97X-D3(BJ) single points along a path, in PySCF (10 atoms): 108 s on 8 vCPUs (AMD EPYC).", "ωB97X-D3(BJ) relaxation of a complex, its vibrations, and single points in four functionals, in PySCF, 2 runs (10 atoms): 205 to 231 s each on 8 vCPUs (AMD EPYC).", "CCSD(T) in a triple-zeta basis, and MP2 in that and a quadruple-zeta one, in PySCF, 4 runs (4 to 6 atoms): 7 to 142 s each on 4 vCPUs (AMD EPYC, Intel Xeon)."]}